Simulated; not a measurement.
{"series": "Thermal ALD from [RhCl(PF3)2]2 and N2H4", "what_changes": "the film or its face", "about": "These values are gathered from the members' own records, and the series may have further members that aren't given here. A pair of members is compared in the methods that have both. The methods disagree on it if two put it in opposite orders, each by more than any stated margin, and it's otherwise too close to tell if one is within that margin. Signs are counted likewise. A percentage is null where the mean size is within the margin. Agreement between methods doesn't show that they're right.", "quantities": [{"quantity": "the lowest temperature at which the film grows, limited or not, in K", "methods_and_checks": ["Our own mean-field simulations of thermal ALD on one face of the film, every 25 °C from 50 to 650 °C, with rate constants from plane-wave DFT: rev-vdW-DF2's structures and vibrations, and each functional's single points. Doses are 10 Pa of the precursor for 2 s and 100 Pa of each co-reactant for 10 s. optB88-vdW is close kin to rev-vdW-DF2, and RPBE has no dispersion, which can give a molecule a false barrier to landing. The model has only the film's own surface and buries free carbon only where a quantity says so, so it can miss the decomposition that ends a real window. It assumes that by-products never return, so that an uphill cycle can run, that a dose of Si or B limits itself, and that just one layer of a compound film can react in a cycle, and mixes freely. It also assumes that H and a co-reactant's own species don't crowd the precursor's, though in DFT's layers they do. Many windows rest on that, so a note gives rev-vdW-DF2's value with shared crowding where it differs. Each cycle has its own list of steps, whose choice can change a carbon-bearing precursor's growth hundreds of times, and decide whether there is any. A full layer can jam, since a step's products need their whole size in it, which can give a false lack of growth. Growth can be very sensitive to those sizes: making one residue 7% smaller cut one cycle's a hundredfold, and giving fragments that differ only in H their own sizes, in place of one, moved some onsets by over 200 K, in several functionals alike. Growth counts as the film's where it's near its composition, the precursor doesn't go on depositing with its residues, and no one foreign solid stays favoured, with over one atom a nm² of its foreign elements on the face, through all the doses (in unlimited growth, the precursor's) of the last cycle, or of most of the last ones where they swing. One usually is after some dose, so a real film may be impure. Growth doesn't count as self-limited where a longer dose of the precursor, or of a co-reactant with Al or Zn, was found to raise the deposit steeply, to several layers. All four functionals put every checked deposition from a halide, a carbonyl or RuO4 too far uphill, by about half of its enthalpy's mean size, so a lack of growth, or etching, may be false even where they agree. This model missed our pass mark against published processes (70% of each outcome right, and temperatures within 50 K, better than guessing their median and 75% in order). So did an earlier version, whose cases guided its changes. It ran at its own doses, on flat faces, and is fitted to no case, but wasn't built blind to any. Growth counted, self-limited or not, at any temperature that the paper tried, unless one foreign solid stayed favoured. The figures are rev-vdW-DF2's. Its new cases are too few for a pass. Of 6 processes that grew the metal, it grew it in 3, but all of those are just old cases with one more dose. In 6 that grew an oxide or a nitride, it grew no metal, but nothing else either. For 7 precursors, its temperatures of decomposition were a mean 219 K from the published ones (42% of the absolute temperature; +162 K with its sign), or 120 K (23%; +40 K) if their carbon can become graphite, against 85 K for guessing their median. Many of the published ones are only upper bounds, and one is disputed. On the old cases, which are no test of the changes, it grew the metal in 19 of the 24 that did (RPBE in 4, and rev-vdW-DF2 in 2 if every adsorbate crowds every other), and wrongly in 3 of the 11 that didn't. It was off by 78 K (16%; +58 K) in 18 lowest reported temperatures of growth, against 47 K for guessing, and by 267 K (50%; +255 K) in 8 of decomposition, or 126 K (24%; +37 K) with graphite, against 86 K. Temperatures outside 50 to 650 °C count as those ends, and without graphite 9 of the 15 precursors didn't decompose below 650 °C. Most of the processes that grew the metal burn the ligands of Ru, Rh or Ir, and none confirms the model's growth from a chloride, or of a silicide or an aluminide. The model also missed our pass mark on published processes for Co, Cu, Ni, Pt, W and four nitrides, with no silicide or aluminide among them. They were listed beforehand, but the model was then changed after runs on closely related cycles, and a few weren't calculated. In rev-vdW-DF2 it grew the metal in 13 of 15 that did (7 if every adsorbate crowds every other, and 4 in RPBE), though two of those were only a Cu precursor's own decomposition. The count stayed at 13 until more of nitrogen's steps were added, which made it 14, but that came after these results had been seen, so the gain is no test. It grew the metal in just 2 of 12 more that had been set aside as poorer tests. It grew a conducting nitride in 2 of 10 that did, and only from 450 °C. Of 28 that gave an oxide, another nitride or nothing, it wrongly grew the conductor in 11 (4 with that crowding), and nothing in 14. With O₂ or O₃ as the only co-reactant, all 12 processes of Co, Cu, Ni and W really gave oxides, but it gave the metal in 7. It was off by a mean 122 K (23% of the absolute temperature; +89 K with its sign) in 11 lowest reported temperatures of growth, most of all on the nitrides, against 79 K for guessing their median. In 11 temperatures of decomposition, many only bounds and none on Cu or Ni, it was off by 264 K (51%; +264 K), or 135 K (26%; +84 K) with graphite, against 66 K. Those figures count as 650 °C the 2 that didn't grow below that, and the 7 that didn't decompose (1 with graphite)."], "members": [{"member": "Rh(100)", "note": "Perhaps lower in rev-vdW-DF2, r²SCAN+rVV10 and optB88-vdW. With shared crowding, 398 K.", "rev-vdW-DF2": 323.0, "r²SCAN+rVV10": 323.0, "optB88-vdW": 323.0, "RPBE": 423.0}, {"member": "Rh(111)", "note": "With shared crowding, 523 K. RhCl3 (which is assumed to be as volatile as RhI3) leaves as fast as its vapour pressure in the model allows at 550 to 625 °C in r²SCAN+rVV10; 525 °C in optB88-vdW. That rate is an upper bound, and the pressure can be several powers of ten off, so any etching, onset or end of growth there is unsure.", "rev-vdW-DF2": 423.0, "r²SCAN+rVV10": 448.0, "optB88-vdW": 448.0, "RPBE": 548.0}, {"member": "Rh(211)", "note": "Perhaps lower in rev-vdW-DF2, r²SCAN+rVV10, optB88-vdW and RPBE. With shared crowding, 348 K. In the model all sites are alike, and each fragment and top has the best place that was found, so on this face every site can act as the step's edge, and the terraces have no paths of their own. RhCl3 (which is assumed to be as volatile as RhI3) leaves as fast as its vapour pressure in the model allows at 550 to 625 °C in r²SCAN+rVV10; 525 to 550 °C in optB88-vdW. That rate is an upper bound, and the pressure can be several powers of ten off, so any etching, onset or end of growth there is unsure. At 50 to 75 °C in rev-vdW-DF2; 50 to 150 °C in r²SCAN+rVV10; 50 to 100 °C in optB88-vdW the face grows under a layer of RhCl3*, whose volatility is assumed and whose size is rough, so that growth may be false.", "rev-vdW-DF2": 323.0, "r²SCAN+rVV10": 323.0, "optB88-vdW": 323.0, "RPBE": 323.0}], "agreement": {"margin": 25.0, "all methods but RPBE": {"on_each_member's_sign": {"agree": 3, "disagree": 0}, "on_each_pair's_order": {"agree": 2, "disagree": 0, "too_close_to_tell": 1}}, "all methods": {"on_each_member's_sign": {"agree": 3, "disagree": 0}, "on_each_pair's_order": {"agree": 2, "disagree": 0, "too_close_to_tell": 1}}, "r²SCAN+rVV10 against rev-vdW-DF2": {"on_each_member's_sign": {"agree": 3, "disagree": 0}, "on_each_pair's_order": {"agree": 2, "disagree": 0, "too_close_to_tell": 1}, "mean_difference": 8.33, "mean_absolute_difference_as_percent_of_the_mean_size": 2.3, "mean_absolute_difference_in_changes_between_members_as_percent_of_their_mean_size": 25.0}, "optB88-vdW against rev-vdW-DF2": {"on_each_member's_sign": {"agree": 3, "disagree": 0}, "on_each_pair's_order": {"agree": 2, "disagree": 0, "too_close_to_tell": 1}, "mean_difference": 8.33, "mean_absolute_difference_as_percent_of_the_mean_size": 2.3, "mean_absolute_difference_in_changes_between_members_as_percent_of_their_mean_size": 25.0}, "RPBE against rev-vdW-DF2": {"on_each_member's_sign": {"agree": 3, "disagree": 0}, "on_each_pair's_order": {"agree": 2, "disagree": 0, "too_close_to_tell": 1}, "mean_difference": 75.0, "mean_absolute_difference_as_percent_of_the_mean_size": 21.0, "mean_absolute_difference_in_changes_between_members_as_percent_of_their_mean_size": 125.0}}}, {"quantity": "the lowest temperature at which the precursor by itself goes on depositing its metal, or a carbide, nitride, oxide or phosphide of it, in K", "methods_and_checks": ["Our own mean-field simulations of thermal ALD on one face of the film, every 25 °C from 50 to 650 °C, with rate constants from plane-wave DFT: rev-vdW-DF2's structures and vibrations, and each functional's single points. Doses are 10 Pa of the precursor for 2 s and 100 Pa of each co-reactant for 10 s. optB88-vdW is close kin to rev-vdW-DF2, and RPBE has no dispersion, which can give a molecule a false barrier to landing. The model has only the film's own surface and buries free carbon only where a quantity says so, so it can miss the decomposition that ends a real window. It assumes that by-products never return, so that an uphill cycle can run, that a dose of Si or B limits itself, and that just one layer of a compound film can react in a cycle, and mixes freely. It also assumes that H and a co-reactant's own species don't crowd the precursor's, though in DFT's layers they do. Many windows rest on that, so a note gives rev-vdW-DF2's value with shared crowding where it differs. Each cycle has its own list of steps, whose choice can change a carbon-bearing precursor's growth hundreds of times, and decide whether there is any. A full layer can jam, since a step's products need their whole size in it, which can give a false lack of growth. Growth can be very sensitive to those sizes: making one residue 7% smaller cut one cycle's a hundredfold, and giving fragments that differ only in H their own sizes, in place of one, moved some onsets by over 200 K, in several functionals alike. Growth counts as the film's where it's near its composition, the precursor doesn't go on depositing with its residues, and no one foreign solid stays favoured, with over one atom a nm² of its foreign elements on the face, through all the doses (in unlimited growth, the precursor's) of the last cycle, or of most of the last ones where they swing. One usually is after some dose, so a real film may be impure. Growth doesn't count as self-limited where a longer dose of the precursor, or of a co-reactant with Al or Zn, was found to raise the deposit steeply, to several layers. All four functionals put every checked deposition from a halide, a carbonyl or RuO4 too far uphill, by about half of its enthalpy's mean size, so a lack of growth, or etching, may be false even where they agree. This model missed our pass mark against published processes (70% of each outcome right, and temperatures within 50 K, better than guessing their median and 75% in order). So did an earlier version, whose cases guided its changes. It ran at its own doses, on flat faces, and is fitted to no case, but wasn't built blind to any. Growth counted, self-limited or not, at any temperature that the paper tried, unless one foreign solid stayed favoured. The figures are rev-vdW-DF2's. Its new cases are too few for a pass. Of 6 processes that grew the metal, it grew it in 3, but all of those are just old cases with one more dose. In 6 that grew an oxide or a nitride, it grew no metal, but nothing else either. For 7 precursors, its temperatures of decomposition were a mean 219 K from the published ones (42% of the absolute temperature; +162 K with its sign), or 120 K (23%; +40 K) if their carbon can become graphite, against 85 K for guessing their median. Many of the published ones are only upper bounds, and one is disputed. On the old cases, which are no test of the changes, it grew the metal in 19 of the 24 that did (RPBE in 4, and rev-vdW-DF2 in 2 if every adsorbate crowds every other), and wrongly in 3 of the 11 that didn't. It was off by 78 K (16%; +58 K) in 18 lowest reported temperatures of growth, against 47 K for guessing, and by 267 K (50%; +255 K) in 8 of decomposition, or 126 K (24%; +37 K) with graphite, against 86 K. Temperatures outside 50 to 650 °C count as those ends, and without graphite 9 of the 15 precursors didn't decompose below 650 °C. Most of the processes that grew the metal burn the ligands of Ru, Rh or Ir, and none confirms the model's growth from a chloride, or of a silicide or an aluminide. The model also missed our pass mark on published processes for Co, Cu, Ni, Pt, W and four nitrides, with no silicide or aluminide among them. They were listed beforehand, but the model was then changed after runs on closely related cycles, and a few weren't calculated. In rev-vdW-DF2 it grew the metal in 13 of 15 that did (7 if every adsorbate crowds every other, and 4 in RPBE), though two of those were only a Cu precursor's own decomposition. The count stayed at 13 until more of nitrogen's steps were added, which made it 14, but that came after these results had been seen, so the gain is no test. It grew the metal in just 2 of 12 more that had been set aside as poorer tests. It grew a conducting nitride in 2 of 10 that did, and only from 450 °C. Of 28 that gave an oxide, another nitride or nothing, it wrongly grew the conductor in 11 (4 with that crowding), and nothing in 14. With O₂ or O₃ as the only co-reactant, all 12 processes of Co, Cu, Ni and W really gave oxides, but it gave the metal in 7. It was off by a mean 122 K (23% of the absolute temperature; +89 K with its sign) in 11 lowest reported temperatures of growth, most of all on the nitrides, against 79 K for guessing their median. In 11 temperatures of decomposition, many only bounds and none on Cu or Ni, it was off by 264 K (51%; +264 K), or 135 K (26%; +84 K) with graphite, against 66 K. Those figures count as 650 °C the 2 that didn't grow below that, and the 7 that didn't decompose (1 with graphite)."], "members": [{"member": "Rh(100)", "rev-vdW-DF2": 623.0, "r²SCAN+rVV10": 698.0, "optB88-vdW": 648.0, "RPBE": 598.0}, {"member": "Rh(111)", "note": "RhCl3 (which is assumed to be as volatile as RhI3) leaves as fast as its vapour pressure in the model allows at 550 to 625 °C in r²SCAN+rVV10; 525 °C in optB88-vdW. That rate is an upper bound, and the pressure can be several powers of ten off, so any etching, onset or end of growth there is unsure.", "rev-vdW-DF2": 648.0, "r²SCAN+rVV10": 698.0, "optB88-vdW": 623.0, "RPBE": 548.0}, {"member": "Rh(211)", "note": "In the model all sites are alike, and each fragment and top has the best place that was found, so on this face every site can act as the step's edge, and the terraces have no paths of their own. RhCl3 (which is assumed to be as volatile as RhI3) leaves as fast as its vapour pressure in the model allows at 550 to 625 °C in r²SCAN+rVV10; 525 to 550 °C in optB88-vdW. That rate is an upper bound, and the pressure can be several powers of ten off, so any etching, onset or end of growth there is unsure.", "rev-vdW-DF2": 573.0, "r²SCAN+rVV10": 648.0, "optB88-vdW": 573.0, "RPBE": 523.0}], "agreement": {"margin": 25.0, "all methods but RPBE": {"on_each_member's_sign": {"agree": 3, "disagree": 0}, "on_each_pair's_order": {"agree": 2, "disagree": 0, "too_close_to_tell": 1}}, "all methods": {"on_each_member's_sign": {"agree": 3, "disagree": 0}, "on_each_pair's_order": {"agree": 1, "disagree": 0, "too_close_to_tell": 2}}, "r²SCAN+rVV10 against rev-vdW-DF2": {"on_each_member's_sign": {"agree": 3, "disagree": 0}, "on_each_pair's_order": {"agree": 2, "disagree": 0, "too_close_to_tell": 1}, "mean_difference": 66.7, "mean_absolute_difference_as_percent_of_the_mean_size": 10.8, "mean_absolute_difference_in_changes_between_members_as_percent_of_their_mean_size": 33.3}, "optB88-vdW against rev-vdW-DF2": {"on_each_member's_sign": {"agree": 3, "disagree": 0}, "on_each_pair's_order": {"agree": 2, "disagree": 0, "too_close_to_tell": 1}, "mean_difference": 0.0, "mean_absolute_difference_as_percent_of_the_mean_size": 2.7, "mean_absolute_difference_in_changes_between_members_as_percent_of_their_mean_size": 66.7}, "RPBE against rev-vdW-DF2": {"on_each_member's_sign": {"agree": 3, "disagree": 0}, "on_each_pair's_order": {"agree": 1, "disagree": 0, "too_close_to_tell": 2}, "mean_difference": -58.3, "mean_absolute_difference_as_percent_of_the_mean_size": 9.5, "mean_absolute_difference_in_changes_between_members_as_percent_of_their_mean_size": 100.0}}}, {"quantity": "the width of the film's window of self-limited growth up to 400 °C, in K (25 for each temperature in it)", "methods_and_checks": ["Our own mean-field simulations of thermal ALD on one face of the film, every 25 °C from 50 to 650 °C, with rate constants from plane-wave DFT: rev-vdW-DF2's structures and vibrations, and each functional's single points. Doses are 10 Pa of the precursor for 2 s and 100 Pa of each co-reactant for 10 s. optB88-vdW is close kin to rev-vdW-DF2, and RPBE has no dispersion, which can give a molecule a false barrier to landing. The model has only the film's own surface and buries free carbon only where a quantity says so, so it can miss the decomposition that ends a real window. It assumes that by-products never return, so that an uphill cycle can run, that a dose of Si or B limits itself, and that just one layer of a compound film can react in a cycle, and mixes freely. It also assumes that H and a co-reactant's own species don't crowd the precursor's, though in DFT's layers they do. Many windows rest on that, so a note gives rev-vdW-DF2's value with shared crowding where it differs. Each cycle has its own list of steps, whose choice can change a carbon-bearing precursor's growth hundreds of times, and decide whether there is any. A full layer can jam, since a step's products need their whole size in it, which can give a false lack of growth. Growth can be very sensitive to those sizes: making one residue 7% smaller cut one cycle's a hundredfold, and giving fragments that differ only in H their own sizes, in place of one, moved some onsets by over 200 K, in several functionals alike. Growth counts as the film's where it's near its composition, the precursor doesn't go on depositing with its residues, and no one foreign solid stays favoured, with over one atom a nm² of its foreign elements on the face, through all the doses (in unlimited growth, the precursor's) of the last cycle, or of most of the last ones where they swing. One usually is after some dose, so a real film may be impure. Growth doesn't count as self-limited where a longer dose of the precursor, or of a co-reactant with Al or Zn, was found to raise the deposit steeply, to several layers. All four functionals put every checked deposition from a halide, a carbonyl or RuO4 too far uphill, by about half of its enthalpy's mean size, so a lack of growth, or etching, may be false even where they agree. This model missed our pass mark against published processes (70% of each outcome right, and temperatures within 50 K, better than guessing their median and 75% in order). So did an earlier version, whose cases guided its changes. It ran at its own doses, on flat faces, and is fitted to no case, but wasn't built blind to any. Growth counted, self-limited or not, at any temperature that the paper tried, unless one foreign solid stayed favoured. The figures are rev-vdW-DF2's. Its new cases are too few for a pass. Of 6 processes that grew the metal, it grew it in 3, but all of those are just old cases with one more dose. In 6 that grew an oxide or a nitride, it grew no metal, but nothing else either. For 7 precursors, its temperatures of decomposition were a mean 219 K from the published ones (42% of the absolute temperature; +162 K with its sign), or 120 K (23%; +40 K) if their carbon can become graphite, against 85 K for guessing their median. Many of the published ones are only upper bounds, and one is disputed. On the old cases, which are no test of the changes, it grew the metal in 19 of the 24 that did (RPBE in 4, and rev-vdW-DF2 in 2 if every adsorbate crowds every other), and wrongly in 3 of the 11 that didn't. It was off by 78 K (16%; +58 K) in 18 lowest reported temperatures of growth, against 47 K for guessing, and by 267 K (50%; +255 K) in 8 of decomposition, or 126 K (24%; +37 K) with graphite, against 86 K. Temperatures outside 50 to 650 °C count as those ends, and without graphite 9 of the 15 precursors didn't decompose below 650 °C. Most of the processes that grew the metal burn the ligands of Ru, Rh or Ir, and none confirms the model's growth from a chloride, or of a silicide or an aluminide. The model also missed our pass mark on published processes for Co, Cu, Ni, Pt, W and four nitrides, with no silicide or aluminide among them. They were listed beforehand, but the model was then changed after runs on closely related cycles, and a few weren't calculated. In rev-vdW-DF2 it grew the metal in 13 of 15 that did (7 if every adsorbate crowds every other, and 4 in RPBE), though two of those were only a Cu precursor's own decomposition. The count stayed at 13 until more of nitrogen's steps were added, which made it 14, but that came after these results had been seen, so the gain is no test. It grew the metal in just 2 of 12 more that had been set aside as poorer tests. It grew a conducting nitride in 2 of 10 that did, and only from 450 °C. Of 28 that gave an oxide, another nitride or nothing, it wrongly grew the conductor in 11 (4 with that crowding), and nothing in 14. With O₂ or O₃ as the only co-reactant, all 12 processes of Co, Cu, Ni and W really gave oxides, but it gave the metal in 7. It was off by a mean 122 K (23% of the absolute temperature; +89 K with its sign) in 11 lowest reported temperatures of growth, most of all on the nitrides, against 79 K for guessing their median. In 11 temperatures of decomposition, many only bounds and none on Cu or Ni, it was off by 264 K (51%; +264 K), or 135 K (26%; +84 K) with graphite, against 66 K. Those figures count as 650 °C the 2 that didn't grow below that, and the 7 that didn't decompose (1 with graphite)."], "members": [{"member": "Rh(100)", "rev-vdW-DF2": 300.0, "optB88-vdW": 325.0}, {"member": "Rh(111)", "note": "With shared crowding, 175 K. RhCl3 (which is assumed to be as volatile as RhI3) leaves as fast as its vapour pressure in the model allows at 550 to 625 °C in r²SCAN+rVV10; 525 °C in optB88-vdW. That rate is an upper bound, and the pressure can be several powers of ten off, so any etching, onset or end of growth there is unsure.", "rev-vdW-DF2": 150.0, "r²SCAN+rVV10": 150.0, "optB88-vdW": 125.0, "RPBE": 0.0}, {"member": "Rh(211)", "note": "In the model all sites are alike, and each fragment and top has the best place that was found, so on this face every site can act as the step's edge, and the terraces have no paths of their own. RhCl3 (which is assumed to be as volatile as RhI3) leaves as fast as its vapour pressure in the model allows at 550 to 625 °C in r²SCAN+rVV10; 525 to 550 °C in optB88-vdW. That rate is an upper bound, and the pressure can be several powers of ten off, so any etching, onset or end of growth there is unsure. At 50 to 75 °C in rev-vdW-DF2; 50 to 150 °C in r²SCAN+rVV10; 50 to 100 °C in optB88-vdW the face grows under a layer of RhCl3*, whose volatility is assumed and whose size is rough, so that growth may be false."}]}]}